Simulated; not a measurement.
{"formula": "AuGeBi", "space_group": "C2", "property": "plasma frequency and Fermi velocity", "method": {"name": "r²SCAN+rVV10", "program": "The DFT code and BoltzTraP2 26.3.1", "known_error": "In our tests on 28 metals, its plasma frequencies missed the measured ones by 13% in the median and were mostly too high, most of all in the magnets Fe and FeSn, at 1.7 and 2.6 times the measured."}, "notes": ["BoltzTraP2 interpolated the bands from 2683 irreducible k-points. The sums over the Fermi surface are at 300 K, without spin–orbit coupling. The plasma frequency is Drude's, unscreened. All electrons are taken to have one mean free path λ, which isn't calculated. Correlations that make electrons heavier are left out."], "values": {"plasma_frequency_eV": 2.32, "rms_fermi_velocity_1e5_m_per_s": 6.33, "resistivity_times_mean_free_path_1e-16_ohm_m2": 62.7, "lowest_plasma_frequency_eV": 0.95, "highest_plasma_frequency_eV": 3.15, "resistivity_times_mean_free_path_along_best_axis_1e-16_ohm_m2": 37.3, "resistivity_times_mean_free_path_along_worst_axis_1e-16_ohm_m2": 291}, "structure": {"cell": {"a": 7.473, "b": 6.778, "c": 6.787, "beta": 116.32}, "sites": [["Au", "4c", 0.244, 0, 0.2762], ["Ge", "4c", 0.1843, 0.8408, 0.5725], ["Bi", "4c", 0.2246, 0.6224, 0.1031]], "relaxed_in": "r²SCAN+rVV10", "starting_structure": "a guess, made by putting other elements into another crystal's structure, and relaxing or resizing it with learned potentials"}, "ground_state": {"method": "r²SCAN+rVV10", "program": "dft", "energy_above_hull_meV_per_atom": 87, "magnetic_order": "none"}, "notes_on_the_results": {"notes": ["The plasma frequency is 3.15 eV at 8° from c, 2.32 along b and 0.95 at 8° from the normal to the bc plane, with a root mean square of 2.32. On their own k-mesh, these sums have 0.13 states per eV and atom at the Fermi level.", "The resistivity times λ is 37.3 × 10⁻¹⁶ Ω m² at 7° from c, 56.7 along b and 291 at 7° from the normal to the bc plane, with a harmonic mean of 62.7."]}, "run_times": {"this_property": ["r²SCAN+rVV10 single point with band energies, 8 runs (6 atoms, 288 k-points): from 18 s (bands at 140 k-points) to 58 s (bands at 1,341 k-points) on 16 vCPUs, summing to 5.3 min.", "BoltzTraP2, band interpolation and Boltzmann transport, 4 runs (6 atoms, 4 bands): from 4 s (140 irreducible k-points) to 42 s (2,683 irreducible k-points) on 4 vCPUs (AMD EPYC), summing to 57 s.", "Together these used 89 vCPU-minutes."]}}